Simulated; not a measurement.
{"formula": "Hf4GeN2", "space_group": "Cmcm", "property": "plasma frequency and Fermi velocity", "method": {"name": "r²SCAN", "program": "The DFT code and BoltzTraP2 26.3.1", "known_error": "In our tests on 28 metals, its plasma frequencies missed the measured ones by 13% in the median and were mostly too high, most of all in the magnets Fe and FeSn, at 1.7 and 2.6 times the measured."}, "notes": ["BoltzTraP2 interpolated the bands from 1188 irreducible k-points. The sums over the Fermi surface are at 300 K, without spin–orbit coupling. The plasma frequency is Drude's, unscreened. All electrons are taken to have one mean free path λ, which isn't calculated. Correlations that make electrons heavier are left out."], "values": {"plasma_frequency_eV": 3.12, "rms_fermi_velocity_1e5_m_per_s": 3.85, "resistivity_times_mean_free_path_1e-16_ohm_m2": 21.3, "lowest_plasma_frequency_eV": 2.48, "highest_plasma_frequency_eV": 3.86, "resistivity_times_mean_free_path_along_best_axis_1e-16_ohm_m2": 14.7, "resistivity_times_mean_free_path_along_worst_axis_1e-16_ohm_m2": 29.6}, "structure": {"cell": {"a": 3.399, "b": 10.841, "c": 11.316}, "sites": [["Hf", "4a", 0, 0, 0], ["Hf", "4c", 0, 0.4216, 0.25], ["Hf", "8f", 0, 0.267, 0.6079], ["Ge", "4c", 0, 0.1069, 0.25], ["N", "8f", 0, 0.3656, 0.0627]], "relaxed_in": "r²SCAN", "starting_structure": "a guess, made by putting other elements into a known structure and scaling its cell"}, "ground_state": {"method": "r²SCAN", "program": "dft", "energy_above_hull_meV_per_atom": 90, "magnetic_order": "none"}, "notes_on_the_results": {"notes": ["The plasma frequency is 3.86 eV along a, 2.85 along c and 2.48 along b, with a root mean square of 3.12. On their own k-mesh, these sums have 0.37 states per eV and atom at the Fermi level.", "The resistivity times λ is 14.7 × 10⁻¹⁶ Ω m² along a, 25.3 along c and 29.6 along b, with a harmonic mean of 21.3."]}, "run_times": {"this_property": ["r²SCAN single point with band energies, 7 runs (14 atoms, 216 k-points): from 15 s (bands at 90 k-points) to 56 s (bands at 1,188 k-points) on 16 vCPUs (AMD EPYC), summing to 4.3 min.", "BoltzTraP2, band interpolation and Boltzmann transport, 4 runs (14 atoms, 8 bands): from 4 s (90 irreducible k-points) to 10 s (1,188 irreducible k-points) on 4 vCPUs (AMD EPYC), summing to 22 s.", "Together these used 70 vCPU-minutes."]}}